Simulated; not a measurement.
{"material": "R-3m PtCoO₂(0001) on P-3m1 ZrS₂(0001)", "family": "metals on semiconductors and insulators", "design": {"substrate": "ZrS2", "film": "PtCoO2", "fit": 1}, "method": "One abrupt interface between two stoichiometric slabs in vacuum, at 0 K, with the film strained to the substrate. Indices are on the axes of each space group's standard setting. Each crystal was relaxed beforehand in r²SCAN+rVV10 in VASP. The learned potential PET-MAD ranked its faces and endings, and with D3 chose the arrangement, and but for magnetic metals and some other magnets set the film's thinning and inner displacements and each slab's far face, which DFT holds as they are. r²SCAN+rVV10 in our DFT code (PAW, 480 eV, dipole correction) relaxed up to 6 Å on each side of the interface, and the same atoms of each slab alone, for up to three pairs of endings. The values are those of the pair with the highest work of separation less the cost of its two cuts, which is the potential's less what the bare slabs gain in DFT. Band edges are those of the unstrained bulk crystals in HSE06, plus any spin–orbit shift from r²SCAN in VASP, lined up by the atoms' potentials in each slab's middle, and followed to the interface along any field there.", "check_against_measurements": {"summary": "The barriers were compared with published measurements on 249 pairs, whatever face was measured and with a pair's two barriers related by its measured gap, and were 0.45 eV off for electrons and 0.53 for holes (root mean square), with the largest misses on wide gaps. Their differences between two substrates under one metal beat predicting none, though for electrons only narrowly without the gaps of over 5 eV, but those between two metals on one substrate didn't: they were 0.44 eV off against 0.38, though 70% of those measured at 0.2 eV or more had the right sign. The works were compared with those of 62 pairs, mostly from liquid drops on ceramics or glass and then raised by 28% (the median by which the solid metals' calculated surface energies exceed their liquids' measured surface tensions), and were 0.76 J/m² too high on average, most of all on nitrides, SiC and diamond, and their differences were worse than predicting none (1.04 against 0.54 J/m²). The dipole is unchecked. Where two metals' barriers were calculated to differ by 0.65 eV or more, the measured difference was typically a third of that, so a ranking of metals is the calculation's, and may not hold in real contacts. The 25 electron barriers that were calculated at 0.6 eV or less, with 1.5 eV or more for holes, were 0.5 eV too low on average. About a fifth of the library was added after this comparison: most of its magnets, ordered alloys and semimetals, every crystal of over 24 atoms, and those with Pr, Nd or a noble gas. Eleven electron barriers with those metals, seven of them Cr's, were then 0.77 eV off, or 0.43 without Cr on BN, which was 2.2 eV too low. Three more were stopped unfinished.", "properties": {"electron barrier": {"bar": "missed, with an error in a change of substrate of 0.63 eV, against a bar of 0.40 and 1.31 for predicting no change", "least_change_taken_as_resolved": "0.65 eV"}, "hole barrier": {"bar": "missed, with an error in a change of substrate of 0.80 eV, against a bar of 0.40 and 1.71 for predicting no change", "least_change_taken_as_resolved": "0.8 eV"}}, "failed": {"a barrier's change between two metals on one substrate": "an error of 0.44 eV, against a bar of 0.40 and 0.38 for predicting no change", "work of separation": "an error in a change of 1.04 J/m², against a bar of 0.45 and 0.54 for predicting no change"}}, "known_limit": "Against measurements of liquid metals on crystals with a gap, this method's works of separation did worse than predicting no change. They are those of ideal, clean faces, and can be many times the measured ones, above all on diamond, SiC and nitrides.", "warnings": ["Nothing tests how far the two crystals would react in time, or whether this interface could be grown. Other faces, endings or oxygen contents can give very different values."], "substrate": {"formula": "ZrS2", "space_group": "P-3m1", "lattice_lengths_A": [3.678, 3.678, 5.856], "face": "(0001)", "cells_in_the_ending": 1, "outer_planes_before_relaxing": "S, Zr at 1.4 Å, S at 2.9 Å", "on_the_relaxed_bare_face": "each element's outermost atom lies at a depth of 0.0 Å for S and 1.4 Å for Zr", "hse06_gap_eV": 1.67, "r2scan_rvv10_gap_without_spin_orbit_coupling_eV": 1.17, "spin_orbit_coupling_included": true, "bare_ionisation_energy_eV": 6.84, "bare_electron_affinity_eV": 5.17}, "film": {"formula": "PtCoO2", "space_group": "R-3m", "lattice_lengths_A": [2.815, 2.815, 17.819], "face": "(0001)", "cells_in_the_ending": 1, "outer_planes_before_relaxing": "Pt, O at 2.0 Å, Co at 3.0 Å", "on_the_relaxed_bare_face": "each element's outermost atom lies at a depth of 0.0 Å for Pt, 2.1 Å for O and 3.0 Å for Co", "note": "The lattice lengths are the unstrained crystal's, and the bare levels the strained film's.", "bare_work_function_eV": 5.39}, "fit": "7 cells of PtCoO₂(0001) on 4 of ZrS₂(0001), with [5-4-10] along [11-20], in 46.9 Å² and 104 atoms; the film is strained by −1.2% and −1.2% in the plane and +0.6% along its normal", "values": {"electron_barrier_eV": 0.32, "hole_barrier_eV": 1.35, "work_of_separation_J_per_m2": 2.68, "shortest_distance_across_A": 2.22, "interface_dipole_eV": -0.1}, "standard_errors": {}, "definitions": {"electron_barrier_eV": "The substrate's conduction edge less the Fermi level.", "hole_barrier_eV": "The Fermi level less the substrate's valence edge.", "work_of_separation_J_per_m2": "The energy to part the interface into two relaxed slabs, with the film still strained.", "shortest_distance_across_A": "The shortest distance between an atom of the substrate and one of the film.", "interface_dipole_eV": "How far joining raises the film's levels against the substrate's, from where a common vacuum level puts them."}, "search": ["the learned potential PET-MAD, with D3's dispersion, relaxed 32 placings of 2 pairs of endings, and has a work of separation of 2.52 J/m² for this one", "ZrS₂ ends, before relaxing and in one cell of its face, in S, Zr at 1.4 Å, S at 2.9 Å", "PtCoO₂ ends, before relaxing and in one cell of its face, in Pt, O at 2.0 Å, Co at 3.0 Å"], "other_endings": [], "bonding": "shortest distance across 2.22 Å (Pt–S, the film's atom first); contacts within 1.17 times their covalent radii and 0.7 Å of both atoms' shortest: Pt–S 8.5 per nm² at 2.22–2.26 Å, Pt–Zr 4.3 per nm² at 2.76–2.89 Å", "structure": {"cell_A": [[7.356, 0.0, 0.0], [-3.678, 6.37, 0.0], [0.0, 0.0, 46.08]], "symbols": "S Zr S S Zr S S Zr S S Zr S S Zr S S Zr S S Zr S S Zr S S Zr S S Zr S S Zr S S Zr S S Zr S S Zr S S Zr S S Zr S O Co O Pt O Co O Pt O Co O Pt O Co O Pt O Co O Pt O Co O Pt O Co O Pt O Co O Pt O Co O Pt O Co O Pt O Co O Pt O Co O Pt O Co O Pt O Co O Pt", "substrate_atoms": 48, "positions_from_the_learned_potential_A": [[1.84, 1.05, 6.91], [3.67, 6.36, 8.35], [-0.0, 2.12, 9.78], [1.84, 1.06, 12.71], [0.0, 0.0, 14.15], [0.0, 2.12, 15.59], [1.84, 1.06, 18.56], [0.0, 0.0, 20.0], [0.0, 2.12, 21.44], [1.64, 1.19, 24.63], [7.24, 0.07, 26.2], [-0.3, 2.42, 27.11], [-0.0, 4.24, 6.91], [5.51, 3.17, 8.35], [-1.84, 5.3, 9.78], [0.0, 4.25, 12.71], [-1.84, 3.19, 14.15], [-1.84, 5.31, 15.59], [0.0, 4.25, 18.56], [-1.84, 3.19, 20.0], [-1.84, 5.31, 21.44], [0.13, 4.23, 24.32], [5.43, 3.24, 25.29], [-1.89, 5.12, 27.1], [5.52, 1.05, 6.91], [-0.0, 6.36, 8.35], [3.68, 2.12, 9.78], [5.52, 1.06, 12.71], [3.68, 0.0, 14.15], [3.68, 2.12, 15.59], [5.52, 1.06, 18.56], [3.68, 0.0, 20.0], [3.68, 2.12, 21.44], [5.56, 0.95, 24.3], [3.6, 0.01, 25.54], [3.95, 2.05, 27.1], [3.68, 4.24, 6.91], [1.84, 3.17, 8.35], [1.84, 5.3, 9.78], [3.68, 4.25, 12.71], [1.84, 3.19, 14.15], [1.84, 5.31, 15.59], [3.68, 4.25, 18.56], [1.84, 3.19, 20.0], [1.84, 5.31, 21.44], [3.4, 4.41, 24.52], [1.92, 3.24, 26.26], [1.5, 5.47, 27.35], [-2.89, 6.1, 39.17], [-2.36, 4.58, 38.28], [5.52, 3.07, 37.27], [5.51, 3.06, 35.3], [5.52, 3.06, 33.3], [-2.9, 6.1, 32.32], [-2.37, 4.57, 31.33], [-2.23, 4.66, 29.28], [6.04, 1.55, 39.17], [6.57, 0.03, 38.28], [3.42, 4.89, 37.27], [3.41, 4.88, 35.3], [3.42, 4.88, 33.29], [6.04, 1.54, 32.32], [6.58, 0.03, 31.34], [2.94, 6.34, 29.09], [1.84, 5.19, 39.17], [2.37, 3.67, 38.28], [2.89, 2.16, 37.27], [2.89, 2.15, 35.3], [2.89, 2.16, 33.3], [1.84, 5.18, 32.32], [2.37, 3.67, 31.37], [2.33, 3.6, 29.1], [3.94, 3.37, 39.17], [4.47, 1.85, 38.28], [4.99, 0.34, 37.27], [4.99, 0.33, 35.3], [4.99, 0.33, 33.3], [3.94, 3.37, 32.32], [4.47, 1.85, 31.33], [4.38, 1.92, 29.29], [3.42, 0.64, 39.17], [0.26, 5.49, 38.28], [0.79, 3.98, 37.27], [0.79, 3.97, 35.3], [0.78, 3.97, 33.3], [3.41, 0.64, 32.33], [0.24, 5.49, 31.37], [0.4, 5.49, 29.34], [-0.79, 4.28, 39.17], [-0.26, 2.76, 38.28], [0.26, 1.25, 37.27], [0.26, 1.24, 35.3], [0.26, 1.24, 33.3], [-0.8, 4.27, 32.33], [-0.27, 2.76, 31.34], [-0.32, 2.69, 29.31], [1.32, 2.46, 39.17], [1.84, 0.94, 38.28], [-1.31, 5.8, 37.27], [-1.32, 5.79, 35.3], [-1.32, 5.79, 33.3], [1.32, 2.46, 32.32], [1.84, 0.94, 31.37], [1.81, 0.95, 29.28]], "relaxed_positions_A": [[1.84, 1.05, 6.91], [3.67, 6.36, 8.35], [-0.0, 2.12, 9.78], [1.84, 1.06, 12.71], [0.0, 0.0, 14.15], [0.0, 2.12, 15.59], [1.84, 1.06, 18.56], [0.0, 0.0, 20.0], [0.0, 2.12, 21.44], [1.42, 1.16, 24.7], [7.05, 0.02, 26.41], [-0.37, 2.43, 27.16], [-0.0, 4.24, 6.91], [5.51, 3.17, 8.35], [-1.84, 5.3, 9.78], [0.0, 4.25, 12.71], [-1.84, 3.19, 14.15], [-1.84, 5.31, 15.59], [0.0, 4.25, 18.56], [-1.84, 3.19, 20.0], [-1.84, 5.31, 21.44], [-0.07, 4.21, 24.25], [5.33, 3.2, 25.33], [-2.0, 5.09, 27.13], [5.52, 1.05, 6.91], [-0.0, 6.36, 8.35], [3.68, 2.12, 9.78], [5.52, 1.06, 12.71], [3.68, 0.0, 14.15], [3.68, 2.12, 15.59], [5.52, 1.06, 18.56], [3.68, 0.0, 20.0], [3.68, 2.12, 21.44], [5.45, 0.94, 24.31], [3.44, 0.0, 25.42], [3.88, 1.94, 27.14], [3.68, 4.24, 6.91], [1.84, 3.17, 8.35], [1.84, 5.3, 9.78], [3.68, 4.25, 12.71], [1.84, 3.19, 14.15], [1.84, 5.31, 15.59], [3.68, 4.25, 18.56], [1.84, 3.19, 20.0], [1.84, 5.31, 21.44], [3.29, 4.36, 24.6], [1.88, 3.15, 26.34], [1.14, 5.37, 27.22], [-2.81, 6.12, 39.23], [-2.28, 4.6, 38.35], [5.6, 3.09, 37.33], [5.6, 3.08, 35.36], [5.6, 3.08, 33.35], [-2.82, 6.11, 32.37], [-2.29, 4.59, 31.38], [-2.2, 4.68, 29.33], [6.13, 1.57, 39.23], [6.65, 0.05, 38.35], [3.5, 4.91, 37.33], [3.5, 4.9, 35.36], [3.5, 4.89, 33.36], [6.13, 1.55, 32.38], [6.65, 0.04, 31.42], [3.06, 6.41, 29.15], [1.92, 5.21, 39.23], [2.45, 3.69, 38.35], [2.97, 2.18, 37.33], [2.97, 2.17, 35.36], [2.97, 2.17, 33.36], [1.92, 5.2, 32.38], [2.45, 3.69, 31.41], [2.43, 3.64, 29.13], [4.02, 3.39, 39.23], [4.55, 1.87, 38.35], [5.08, 0.36, 37.33], [5.07, 0.35, 35.36], [5.07, 0.35, 33.36], [4.01, 3.38, 32.37], [4.55, 1.87, 31.38], [4.45, 1.88, 29.33], [3.5, 0.66, 39.23], [0.35, 5.51, 38.35], [0.87, 4.0, 37.33], [0.87, 3.99, 35.36], [0.86, 3.99, 33.36], [3.49, 0.65, 32.37], [0.34, 5.51, 31.4], [0.52, 5.49, 29.36], [-0.7, 4.3, 39.23], [-0.18, 2.78, 38.35], [0.35, 1.27, 37.33], [0.34, 1.26, 35.36], [0.34, 1.26, 33.36], [-0.71, 4.29, 32.37], [-0.18, 2.78, 31.4], [-0.25, 2.73, 29.36], [1.4, 2.48, 39.23], [1.92, 0.96, 38.35], [-1.23, 5.82, 37.33], [-1.23, 5.81, 35.36], [-1.23, 5.81, 33.35], [1.4, 2.48, 32.37], [1.92, 0.96, 31.41], [1.91, 0.98, 29.3]], "largest_force_eV_per_A": 0.076}, "run_times": ["structure search with the learned potential PET-MAD and D3 (104 atoms): 154 s on 16 vCPUs (AMD EPYC).", "r²SCAN+rVV10 potentials and edges of a bulk crystal in our DFT code (3 atoms): 11 s on 16 vCPUs (Intel Xeon).", "HSE06 band edges of a bulk crystal in our DFT code (3 atoms): 8 s on 16 vCPUs (AMD EPYC).", "r²SCAN+rVV10 relaxation of a slab in our DFT code, 3 runs (48 to 104 atoms): 58 to 604 s each on 16 vCPUs (AMD EPYC, Intel Xeon).", "r²SCAN+rVV10 single point of a slab in our DFT code, 3 runs (48 to 104 atoms): 34 to 299 s each on 16 vCPUs (AMD EPYC)."]}